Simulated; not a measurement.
{"formula": "Li3CmI6", "space_group": "C2", "property": "effective masses", "method": {"name": "r²SCAN+rVV10 without spin–orbit coupling or phonons, as the bare bands' conductivity masses, averaged over each edge's carriers at 300 K", "program": "The DFT code and BoltzTraP2 26.3.1", "known_error": "We have no test on magnets or on bands as narrow as its electrons', whose masses depend strongly on the functional, and whose real carriers often hop as small polarons."}, "notes": ["A carrier's mass is the harmonic mean over directions.", "The distance to the next band is the least at one k-point, among the states within 0.1 eV of the edge.", "A density-of-states mass is that of one band with both spins which would hold as many carriers.", "The moments are held in their order, which a real crystal may have lost at 300 K. Another order, even of nearly the same energy, can halve or double a heavy mass.", "Values are capped at 50 mₑ. A heavier mass is only rough, and the interpolation's noise can make it far too light.", "In reality an actinide's 5f bands are much changed by spin–orbit coupling and by correlation, which are left out, so the figures for any edge that is made of them are only a rough guide.", "Coordinates of k are in the reciprocal axes of the conventional cell.", "The remaining notes are on the crystal's structure and ground state.", "Nearly all the compounds of Cm from which the hull is built are copies of like elements' compounds, so a missing competing phase is likelier than usual.", "The gap of a halide in r²SCAN+rVV10 is typically 25 to 35% too narrow, by our tests.", "With spin–orbit coupling a gap in r²SCAN+rVV10 is usually too narrow, so it needn't be nearer the real one than the gap without.", "r²SCAN+rVV10 can choose the wrong magnetic order, or give one to a crystal that really has none."], "caution": "Some of these results are doubtful; see the notes after them.", "values": {"electron_mass_mₑ": "over 50", "electron_masses_by_direction_mₑ": {"at 6° from a": "over 50", "along b": "over 50", "at 6° from the normal to the ab plane": "over 50"}, "electron_density_of_states_mass_mₑ": 22, "effective_density_of_conduction_states_at_300_K_per_cm3": 2.6e+21, "conduction_bottom_at": "zone-boundary point k = (0, 1, 0.5)", "distance_to_the_next_conduction_band_of_its_spin_eV": 0.07, "distance_to_the_conduction_bottom_of_the_other_spin_eV": 0.68, "hole_mass_mₑ": 1.3, "hole_masses_by_direction_mₑ": {"at 9° from the normal to the bc plane": 1.1, "at 9° from c": 1.4, "along b": 1.5}, "hole_density_of_states_mass_mₑ": 1.4, "effective_density_of_valence_states_at_300_K_per_cm3": 4.3e+19, "valence_top_at": "Γ", "distance_to_the_next_valence_band_of_its_spin_eV": 0.0, "distance_to_the_valence_top_of_the_other_spin_eV": 0.22}, "structure": {"cell": {"a": 7.424, "b": 12.885, "c": 7.408, "beta": 109.48}, "sites": [["Li", "2a", 0, 0, 0], ["Li", "2a", 0, 0.3424, 0], ["Li", "2b", 0, 0.8306, 0.5], ["Cm", "2a", 0, 0.6732, 0], ["I", "4c", 0.2469, 0.8439, 0.2557], ["I", "4c", 0.2416, 0.1777, 0.2492], ["I", "4c", 0.2545, 0.5023, 0.2452]], "relaxed_in": "r²SCAN+rVV10", "starting_structure": "a guess, made by putting other elements into another crystal's structure, with its cell estimated from like compounds, by learned potentials and a fit to DFT's volumes"}, "ground_state": {"method": "r²SCAN+rVV10", "program": "dft", "energy_above_hull_meV_per_atom": 7, "magnetic_order": "ferromagnetic", "kind_of_order_is_decided_in_this_method": false}, "notes_on_the_results": {"notes": ["Electrons, whose edge lies at the zone-boundary point k = (0, 1, 0.5): 710 mₑ at 6° from a, 850 along b and 1000 at 6° from the normal to the ab plane, with a harmonic mean of 840. Their density-of-states mass, that of one band with both spins which would hold as many carriers as all their valleys do, is 22.2 mₑ. At the edge's own wavevector, the next band of its spin lies 0.09 eV higher. Among the states within 0.1 eV of the edge, that vertical distance falls to about 0.07 eV. The other spin's edge lies about 0.68 eV higher.", "HSE06 puts the conduction bottom at zone-boundary point k = (0, 1, 0), so the electrons' masses may differ from these.", "The remaining notes are on the crystal's structure and ground state.", "The magnetic order is undecided, since the lowest states are too close to rank with confidence. The spins lie 7.4 Å or more apart and hardly couple, so they would be paramagnetic at all but the lowest temperatures.", "The gap depends on the order: in r²SCAN+rVV10 and on the same k-points, another state, with opposed spins and no net moment, has a gap that is 0.09 eV wider."]}, "run_times": {"this_property": ["r²SCAN+rVV10 single point with band energies, 6 runs (10 atoms, 180 k-points, spin-polarised): from 46 s (bands at 55 k-points) to 3.5 min (bands at 320 k-points) on 16 vCPUs, summing to 13 min.", "BoltzTraP2, band interpolation and Boltzmann transport (10 atoms, 15 bands, 652 irreducible k-points): 35 s on 4 vCPUs (Intel Xeon).", "Together these used 3.6 vCPU-hours."]}}